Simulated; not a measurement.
{"formula": "Zr2Pd3", "space_group": "I4/mmm", "property": "plasma frequency and Fermi velocity", "method": {"name": "r²SCAN", "program": "The DFT code and BoltzTraP2 26.3.1", "known_error": "In our tests on 28 metals, its plasma frequencies missed the measured ones by 13% in the median and were mostly too high, most of all in the magnets Fe and FeSn, at 1.7 and 2.6 times the measured."}, "notes": ["BoltzTraP2 interpolated the bands from 525 irreducible k-points. The sums over the Fermi surface are at 300 K, without spin–orbit coupling. The plasma frequency is Drude's, unscreened. All electrons are taken to have one mean free path λ, which isn't calculated. Correlations that make electrons heavier are left out."], "structure": {"cell": {"a": 3.461, "c": 14.864}, "sites": [["Zr", "4e", 0, 0, 0.3896], ["Pd", "2a", 0, 0, 0], ["Pd", "4e", 0, 0, 0.1974]], "relaxed_in": "r²SCAN", "starting_structure": "a guess, made by putting other elements into another crystal's structure, and relaxing or resizing it with learned potentials"}, "values": {"plasma_frequency_eV": 4.11, "rms_fermi_velocity_1e5_m_per_s": 4.48, "resistivity_times_mean_free_path_1e-16_ohm_m2": 14.1, "lowest_plasma_frequency_eV": 3.45, "highest_plasma_frequency_eV": 4.4, "resistivity_times_mean_free_path_along_best_axis_1e-16_ohm_m2": 12.4, "resistivity_times_mean_free_path_along_worst_axis_1e-16_ohm_m2": 19.0}, "ground_state": {"method": "r²SCAN", "program": "dft", "energy_above_hull_meV_per_atom": 25, "magnetic_order": "none"}, "notes_on_the_results": {"notes": ["The plasma frequency is 4.40 eV in the ab plane and 3.45 along c, with a root mean square of 4.11. On their own k-mesh, these sums have 0.57 states per eV and atom at the Fermi level.", "The resistivity times λ is 12.4 × 10⁻¹⁶ Ω m² in the ab plane and 19.0 along c, with a harmonic mean of 14.1."]}, "run_times": {"this_property": ["r²SCAN single point with band energies, 4 runs (5 atoms, 512 k-points): from 10 s (bands at 87 k-points) to 24 s (bands at 320 k-points) on 4 vCPUs (AMD EPYC), summing to 73 s.", "r²SCAN single point with band energies (5 atoms, 512 k-points, bands at 525 k-points): 12 s on 16 vCPUs (AMD EPYC).", "BoltzTraP2, band interpolation and Boltzmann transport, 3 runs (5 atoms, 4 bands): from 4 s (525 irreducible k-points) to 5 s (212 irreducible k-points) on 4 vCPUs (AMD EPYC), summing to 14 s.", "Together these used 9.0 vCPU-minutes."]}}